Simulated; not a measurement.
{"property": "segregation of a dopant, solute or vacancy to a planar fault", "host": "Mo", "host_structure": "bcc", "fault": "coherent twin boundary on (1 1 2)", "guest": "Li on a site of Mo", "series": ["Guests on sites of Mo at the coherent twin boundary on (1 1 2) in bcc Mo"], "definition": "A segregation energy is that of the cell with the guest at a site, less that with it at the reference, 9.0 Å from the fault's middle. A negative one means that the fault binds the guest. The crystal is mirrored across the boundary.", "method": "r²SCAN, with plane waves and PAW, in a fixed periodic cell of 168 sites, in which the faults lie 18 Å apart and the guest 8.9 Å from its images. The learned potential PET-MAD, which knows no charge, relaxed 15 starts, with the guest or its neighbours pushed off each site. r²SCAN relaxed every atom, from each ideal site, keeping each start's symmetry, with each grain's centre held sideways, and also the joint centre of the two twin planes. The plane waves faded out smoothly about a cutoff of 450 eV, with Gaussian smearing of 0.2 eV, and energies are taken to zero width. It was relaxed on 4×4×1 k-points, and its energy is on 7×7×2. The DFT code's search for lower electronic states ran on each final structure, on the coarser mesh, and included magnetic ones. PBEsol and RPBE repeated the main sites as single points on r²SCAN's structures, at 300 and 300 eV. The structures were scaled by 0.993 for PBEsol and 1.008 for RPBE, which brings the pure host to that functional's own volume. There is no spin–orbit coupling, and no vibration or temperature. Neighbours are listed out to 3.33 Å, or to 1.22 times the nearest one's distance if that is more.", "known_errors": "These segregation energies haven't been checked against measurements. Wider or longer cells, or denser k-meshes, moved the energies of ten substitutional solutes in nonmagnetic elemental metals by 0.005 eV (5%) on average, and at most by 0.02. Larger cells weren't tried in compounds. A search with three times the starts and no symmetry changed one of 13 cases drawn at random, none of them an interstitial, by over 0.01 eV. That was Ni in TiN, by 0.06, which can leave its site in several directions. A metal's expansion is an estimate, corrected by the finer mesh's stress and a guessed stiffness, and can differ by 0.05 Å from its relaxed structure's.", "doubts": ["Some of these results are doubtful; see the notes after them."], "segregation_energy_on_the_site_nearest_the_fault's_middle_eV": {"r2SCAN": 0.114, "PBEsol": 0.149, "RPBE": 0.134}, "agreement": "The methods agree on the sign. They span 0.035, or 26% of their mean size.", "lowest_site_near_the_fault": {"height_ang": -1.36, "segregation_energy_eV": {"r2SCAN": -0.129, "PBEsol": -0.072, "RPBE": -0.082}}, "sites": [{"height_ang": 0.0, "segregation_energy_eV": {"r2SCAN": 0.114, "PBEsol": 0.149, "RPBE": 0.134}, "r2SCAN": {"without_the_guest": {"neighbours_ang": "2 Mo at 2.729, 2 Mo at 2.762, 4 Mo at 2.767, 4 Mo at 3.171, 2 Mo at 3.186", "bader_charge_e": 0.0}, "neighbours_ang": "1 Mo at 2.734, 2 Mo at 2.750, 4 Mo at 2.786, 1 Mo at 2.793, 4 Mo at 3.110, 2 Mo at 3.182", "move_off_the_site_ang": 0.05, "bader_charge_e": 0.83, "segregation_on_the_coarser_mesh_eV": 0.119}}, {"height_ang": -1.36, "segregation_energy_eV": {"r2SCAN": -0.129, "PBEsol": -0.072, "RPBE": -0.082}, "r2SCAN": {"without_the_guest": {"neighbours_ang": "1 Mo at 2.698, 3 Mo at 2.711, 2 Mo at 2.729, 2 Mo at 2.767, 1 Mo at 3.130, 2 Mo at 3.143, 2 Mo at 3.171", "bader_charge_e": -0.02}, "neighbours_ang": "1 Mo at 2.680, 1 Mo at 2.688, 2 Mo at 2.698, 1 Mo at 2.728, 1 Mo at 2.765, 2 Mo at 2.820, 1 Mo at 3.018, 2 Mo at 3.102, 2 Mo at 3.141", "move_off_the_site_ang": 0.06, "bader_charge_e": 0.82, "segregation_on_the_coarser_mesh_eV": -0.148}}, {"height_ang": -2.61, "segregation_energy_eV": {"r2SCAN": 0.121}, "r2SCAN": {"without_the_guest": {"neighbours_ang": "2 Mo at 2.711, 1 Mo at 2.719, 2 Mo at 2.729, 2 Mo at 2.734, 1 Mo at 2.762, 4 Mo at 3.143, 1 Mo at 3.150, 1 Mo at 3.186", "bader_charge_e": 0.01}, "neighbours_ang": "1 Mo at 2.731, 2 Mo at 2.736, 1 Mo at 2.741, 3 Mo at 2.757, 1 Mo at 2.773, 4 Mo at 3.095, 1 Mo at 3.108, 1 Mo at 3.162", "move_off_the_site_ang": 0.01, "bader_charge_e": 0.83, "segregation_on_the_coarser_mesh_eV": 0.107}}, {"height_ang": -7.75, "segregation_energy_eV": {"r2SCAN": 0.028}, "r2SCAN": {"without_the_guest": {"neighbours_ang": "7 Mo at 2.728, 1 Mo at 2.735, 6 Mo at 3.150", "bader_charge_e": 0.0}, "neighbours_ang": "2 Mo at 2.742, 6 Mo at 2.751, 6 Mo at 3.108", "move_off_the_site_ang": 0.0, "bader_charge_e": 0.83, "segregation_on_the_coarser_mesh_eV": 0.018}}, {"height_ang": -9.04, "role": "the reference", "stands_at_eV": 0.0, "r2SCAN": {"without_the_guest": {"neighbours_ang": "8 Mo at 2.728, 6 Mo at 3.150", "bader_charge_e": 0.0}, "neighbours_ang": "2 Mo at 2.739, 2 Mo at 2.747, 4 Mo at 2.753, 6 Mo at 3.107", "move_off_the_site_ang": 0.0, "bader_charge_e": 0.83}}], "relaxation_volume_at_the_reference_from_the_cell's_pressure_r2SCAN_ang3": -2.7, "clean_fault_r2SCAN": {"energy_mJ_per_m2": 637, "expansion_along_the_normal_ang": 0.07, "volume_for_each_site_ang3": 15.7}, "perfect_crystal_r2SCAN": {"space_group": "Im-3m (229)", "unstrained_cell_to_which_the_indices_refer": {"a_ang": 3.151, "b_ang": 3.151, "c_ang": 3.151, "alpha": 90.0, "beta": 90.0, "gamma": 90.0}, "bulk_modulus_at_fixed_shape_and_sites_GPa": 272}, "structures_r2SCAN": {"about": "The atoms are those nearest the guest, in Å from it, with z along the fault's normal.", "cell_ang": [[0.0, -8.912, 0.0], [8.186, 4.456, 0.0], [0.0, 0.0, 36.151]], "at_a_height_of_0.0_ang": ["Li 0.000 0.000 0.000", "Mo -2.734 0.000 0.000", "Mo -0.850 0.000 -2.616", "Mo -0.850 0.000 2.616", "Mo 0.975 -2.235 -1.348", "Mo 0.975 -2.235 1.348", "Mo 0.975 2.235 -1.348", "Mo 0.975 2.235 1.348", "Mo 2.793 0.000 0.000", "Mo -1.740 2.205 -1.337", "Mo -1.740 2.205 1.337", "Mo -1.740 -2.205 -1.337", "Mo -1.740 -2.205 1.337", "Mo 1.853 0.000 -2.586", "Mo 1.853 0.000 2.586", "Mo -3.592 0.000 -2.607", "Mo -3.592 0.000 2.607", "Mo 0.039 4.456 0.000", "Mo 0.070 -2.232 -3.893", "Mo 0.070 -2.232 3.893", "Mo 0.070 2.232 -3.893", "Mo 0.070 2.232 3.893", "Mo 3.701 -2.223 -1.358", "Mo 3.701 -2.223 1.358", "Mo 3.701 2.223 -1.358", "Mo 3.701 2.223 1.358"], "at_the_reference": ["Li 0.000 0.000 0.000", "Mo -0.908 0.000 -2.584", "Mo 0.908 0.000 2.584", "Mo 2.747 0.000 -0.002", "Mo -2.747 0.000 0.002", "Mo -0.918 2.252 1.290", "Mo 0.918 2.252 -1.290", "Mo -0.918 -2.252 1.290", "Mo 0.918 -2.252 -1.290", "Mo -1.796 0.000 2.534", "Mo 1.796 0.000 -2.534", "Mo -1.798 2.196 -1.265", "Mo 1.798 2.196 1.265", "Mo -1.798 -2.196 -1.265", "Mo 1.798 -2.196 1.265", "Mo 0.001 2.232 3.854", "Mo -0.001 2.232 -3.854", "Mo -3.635 -2.227 1.286", "Mo 3.635 2.227 -1.286", "Mo 0.001 -2.232 3.854", "Mo -0.001 -2.232 -3.854", "Mo -3.635 2.227 1.286", "Mo 3.635 -2.227 -1.286", "Mo 3.643 0.000 2.563", "Mo -3.643 0.000 -2.563", "Mo 0.000 -4.456 0.000"]}, "notes_on_the_results": {"doubts": ["The two farthest sites differ by 0.028 eV, or 22% of the largest energy near the fault, so the reference is that uncertain."]}, "run_times": ["r²SCAN relaxation of the perfect crystal, in the DFT code (1 atoms): 13 s on 8 vCPUs (AMD EPYC).", "a search of a boundary's structures on the learned potential PET-MAD (28 atoms): 36 s on 16 vCPUs (Intel Xeon).", "r²SCAN relaxation of a fault, with single points of it and of the perfect crystal, in the DFT code, in which at least one calculation stopped for want of memory (28 atoms): 1,728 s on 16 vCPUs (AMD EPYC).", "a search of a guest's sites and forms on the learned potential PET-MAD (168 atoms): 85 s on 16 vCPUs (AMD EPYC).", "r²SCAN runs of the wide cell without a guest, in the DFT code, 2 runs (168 atoms): 182 to 1,948 s each on 16 vCPUs (AMD EPYC, Intel Xeon).", "r²SCAN relaxation and single point of a guest at one site, in the DFT code, 5 runs (168 atoms): 1,988 to 2,312 s each on 32 vCPUs (AMD EPYC).", "PBEsol search for the perfect crystal's volume, in the DFT code (1 atoms): 5 s on 8 vCPUs (AMD EPYC).", "PBEsol single points on r²SCAN's structures, in the DFT code, 3 runs (168 atoms): 1,048 to 1,267 s each on 16 vCPUs (AMD EPYC).", "RPBE search for the perfect crystal's volume, in the DFT code (1 atoms): 6 s on 8 vCPUs (AMD EPYC).", "RPBE single points on r²SCAN's structures, in the DFT code, 3 runs (168 atoms): 978 to 1,633 s each on 16 vCPUs (AMD EPYC)."]}